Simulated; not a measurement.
{"reaction": "AlH(CH3)2 + H → AlH(CH2)(CH3) + H2", "what": "Abstraction in the gas: H takes H from C.", "about": "One reaction of two uncharged molecules in the gas. The first is a precursor for atomic layer or chemical vapour deposition, a fragment of one or the product of its earlier exchanges, and the other a co-reactant, etchant, by-product or radical that it may meet. Such reactions run where doses overlap, and are only analogues of those on a surface. The reaction was listed by rule, so the same pair may react faster in another way, and its molecules may never have been made. Each is taken as a monomer, though some, such as BH3 and many of Al's, dimerise. Formulas show which atoms are joined, and no multiple bonds.", "method": {"program": "PySCF 2.15.1, in Gaussian basis sets with density fitting. Elements beyond Kr have scalar-relativistic core potentials, and lighter ones no relativity.", "search": "The learned potential OrbMol-v2 searched each molecule's shapes, conformers and spins. It sought the path from random guesses with the bonds half made, and by drawing the free molecules together, and followed each saddle down on both sides. Isomers of one complex are taken to interconvert freely.", "structures": "The lowest few forms of each molecule and the lowest path's saddles were relaxed in ωB97X-D3(BJ), in def2-TZVP with def2-SVP on C and H. So were that path's intermediates, and the reactants' complex and the deepest one where the potential binds them by over 34 kJ/mol, in one whole spin. That functional also gave the harmonic vibrations (by finite differences), the dipoles, the Mayer bond orders and the Hirshfeld charges, whose free atoms are spherical, spin-restricted Hartree–Fock ones.", "energies": "Single points on those structures in def2-TZVPD, with no counterpoise correction. ωB97M-V is the main method, and each molecule has the spin that is lowest in it. Open shells are unrestricted, and so is a singlet saddle, pair's complex or molecule with a partly filled d shell, where ωB97X-D3(BJ) finds that lower. Those states were tested for stability only in that functional, from which the others start. The d⁰ molecules of Cr, Ru and Os were tested too, unless a doubt says otherwise, but are taken as open shells only where all four functionals prefer that by 8 kJ/mol or more, since exact exchange favours it. Other singlet molecules are restricted and untested. r²SCAN has no exact exchange, and usually puts barriers too low. Spin–orbit coupling is left out, but for the levels of free O, OH and halogen atoms, which are from separate first-order PBE0 runs in our DFT code.", "CCSD(T)": "On restricted Hartree–Fock orbitals with a frozen core, in def2-TZVPP, plus MP2's change on going to def2-QZVPP. It isn't extrapolated to a complete basis. Transition metals' outer s and p shells, and the d shells of Ga to Br and In to I, are correlated in these valence bases with no counterpoise correction, which overbinds their saddles and complexes (by up to 26 kJ/mol, or 39%, in a few tests in MP2).", "thermal_terms": "Ideal gases at 1 bar, of rigid rotors with unscaled harmonic vibrations, each in one conformer. The entropy of modes under about 100 cm⁻¹ is damped by Grimme's formula. All the methods share these terms.", "rates": "Transition-state theory from the free reactants over each saddle, with Eckart's tunnelling. That is in series with their meeting, as hard spheres 5 Å across, and with the products' parting, by detailed balance with such a meeting (or for a single product, with its falling apart at kT/h). They're forward rates, in the limit of high pressure, with any complex in a steady state. An error of 10 kJ/mol changes one eightfold at 300 °C. The shared entropies' error can be tenfold too, and isn't in the spread."}, "known_errors": ["Against measurements on small molecules, ωB97M-V missed three of our five marks. Its reaction enthalpies are off by 7 kJ/mol on average (8%) in 27 cases with no transition metal, which passed, and by 20 (24%) in 14 with one, which missed. Its 16 rates of abstraction are off threefold on average, which passed. Its 12 other rates are off twentyfold, and their changes between like cases by 106%, which missed. The worst are its only two of transition metals: Ti(NMe2)4 with NH3 is ten million times too slow, for no known reason, and Fe(CO)4 with H2, which changes spin, 20,000 times too fast. Its 20 activation energies are off by 7 kJ/mol (42%), which missed. In that order CCSD(T), which lacks that Ti case, is off by 6%, 16%, elevenfold, eightfold and 21%. Four more cases have no calculated rate. Nearly all the rates are of silanes and germanes, and none is of Mo, W, Ru, Rh or Ir, nor of an exchange between centres, a silylation, an addition to an oxo or a transfer of O.", "In 47 random cases with a rate, most of them small, a separate search from other random starts gave one over ten times higher in 1 (2%), by 300,000 times, and over ten times lower in 2.", "DFT refines only the potential's lowest saddle for a stage, unless that fails. "], "molecules": {"AlH(CH3)2": {"spin": "singlet", "reacting_bonds": ["C–H 1.11 Å, order 0.93"], "charges_e": ["Al +0.55", "C -0.32"], "dipole_D": 0.75, "symmetry_number": 2}, "H": {"spin": "doublet", "dipole_D": 0.0, "symmetry_number": 1}, "AlH(CH2)(CH3)": {"spin": "doublet", "charges_e": ["Al +0.52"], "dipole_D": 0.84, "symmetry_number": 1}, "H2": {"spin": "singlet", "reacting_bonds": ["H–H 0.76 Å, order 1.00"], "dipole_D": 0.0, "symmetry_number": 2}}, "reaction_enthalpy_at_298_K_kJ_mol": {"ωB97M-V": -20.7, "PW6B95-D3(BJ)": -22.2, "PBE0-D3(BJ)": -16.1, "r²SCAN-D4": -34.8, "CCSD(T)": -27.1, "range": "18.7 kJ/mol, 77% of their mean size", "signs": "agree"}, "of_which_zero_point_kJ_mol": -5.6, "reaction_entropy_at_298_K_J_mol_K": 12.9, "ωB97M-V_reaction_free_energy_at_1_bar_kJ_mol": {"100 °C": -25.9, "200 °C": -27.9, "300 °C": -30.1, "400 °C": -32.3}, "paths": [{"whole_spin": "doublet", "tries": 312, "path": "The lowest found. A lower one may exist.", "stages": [{"saddle_between": "the reactants' complex and the products' complex, by descents in DFT", "imaginary_mode_cm-1": "1448i", "enthalpy_over_the_free_reactants_at_298_K_kJ_mol": {"ωB97M-V": 29.2, "PW6B95-D3(BJ)": 20.1, "PBE0-D3(BJ)": 16.3, "r²SCAN-D4": 0.1, "CCSD(T)": 28.9, "range": "29.1 kJ/mol, 154% of their mean size", "signs": "too near zero to tell"}, "of_which_zero_point_kJ_mol": -5.0, "entropy_at_298_K_J_mol_K": -90.5, "parting": ["C–H 1.33 Å, order 0.49"], "forming": ["H–H 0.97 Å, order 0.46"], "charge_on_the_first_reactants_atoms_e": 0.02, "spin_on_them": 0.56, "structure_Å": "Al 0.00 0.00 0.00; C 1.32 1.42 0.16; H 0.85 2.42 0.06; H 1.78 1.41 1.17; H 2.13 1.35 -0.58; C 0.24 -1.45 -1.27; H -0.35 -2.37 -1.17; H -0.29 -0.95 -2.38; H 1.25 -1.68 -1.63; H -1.33 0.04 0.87; H -0.64 -0.72 -3.26"}], "lowest_complexes_found": [{"what": "the reactants' complex", "enthalpy_over_the_free_reactants_at_298_K_kJ_mol": {"ωB97M-V": -39.3, "PW6B95-D3(BJ)": -44.9, "PBE0-D3(BJ)": -50.4, "r²SCAN-D4": -61.7, "range": "22.4 kJ/mol, 46% of their mean size", "signs": "agree"}, "entropy_at_298_K_J_mol_K": -108.7, "parting": ["C–H 1.10 Å, order 0.94"], "forming": ["H–H 3.15 Å, order 0.00"], "other_bonds_between_the_two": ["Al–H 1.71 Å, order 0.62", "H–H 1.32 Å, order 0.21"], "charge_on_the_first_reactants_atoms_e": 0.04, "spin_on_them": 0.69}]}], "rates": {"°C": [100, 200, 300, 400], "log10_rate_constant_cm3_per_molecule_and_s": {"ωB97M-V": [-14.6, -13.8, -13.2, -12.7], "PW6B95-D3(BJ)": [-13.3, -12.8, -12.4, -12.0], "PBE0-D3(BJ)": [-12.8, -12.4, -12.0, -11.7], "r²SCAN-D4": [-10.9, -10.8, -10.7, -10.6], "CCSD(T)": [-14.5, -13.7, -13.2, -12.7], "range": [3.7, 3.0, 2.5, 2.1]}, "ωB97M-V_log10_chance_per_collision": [-5.9, -5.2, -4.6, -4.2], "ωB97M-V_limited_at_300_°C_by": "a saddle", "ωB97M-V_tunnelling_factor_at_the_highest_saddle": [4.3, 2.4, 1.8, 1.6]}, "run_times": ["search over shapes, conformers and spins, with the learned potential OrbMol-v2, 3 runs (2 to 10 atoms): 12 to 25 s each on 4 vCPUs (AMD EPYC, Intel Xeon).", "ωB97X-D3(BJ) relaxations and vibrations, and single points in four functionals, in PySCF, 4 runs (1 to 10 atoms): 3 to 182 s each on 4 vCPUs (AMD EPYC).", "search for a reaction's path, with the learned potential OrbMol-v2, 2 runs (11 atoms): 162 to 372 s each on 16 vCPUs (AMD EPYC).", "ωB97X-D3(BJ) saddle search and vibrations, and single points in four functionals, in PySCF (11 atoms): 547 s on 4 vCPUs (AMD EPYC).", "ωB97X-D3(BJ) relaxation of a complex, its vibrations, and single points in four functionals, in PySCF (11 atoms): 253 s on 4 vCPUs (AMD EPYC).", "CCSD(T) in a triple-zeta basis, and MP2 in that and a quadruple-zeta one, in PySCF, 2 runs (9 to 11 atoms): 284 to 388 s each on 8 vCPUs (AMD EPYC).", "CCSD(T) in a triple-zeta basis, and MP2 in that and a quadruple-zeta one, in PySCF, 3 runs (1 to 10 atoms): 2 to 158 s each on 4 vCPUs (AMD EPYC)."]}